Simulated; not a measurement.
{"formula": "Ca(OH)Cl·4H2O", "space_group": "P-1", "property": "effective masses", "method": {"name": "r²SCAN+rVV10 without spin–orbit coupling or phonons, as the bare bands' conductivity masses, averaged over each edge's carriers at 300 K", "program": "The DFT code and BoltzTraP2 26.3.1", "known_error": "We have no test on bands as narrow as its holes', whose masses depend strongly on the functional, and whose real carriers often hop as small polarons, while in our tests the electrons' masses of 12 semiconductors were 8% off HSE06's."}, "notes": ["A carrier's mass is the harmonic mean over directions.", "The distance to the next band is the least at one k-point, among the states within 0.1 eV of the edge.", "Values are capped at 50 mₑ. A heavier mass is only rough, and the interpolation's noise can make it far too light.", "The remaining notes are on the crystal's structure and ground state.", "The gap in r²SCAN+rVV10 is typically 20 to 30% too narrow, by our tests."], "structure": {"cell": {"a": 5.604, "b": 7.389, "c": 7.394, "alpha": 86.84, "beta": 71.74, "gamma": 85.98}, "sites": [["Ca", "2i", 0.1705, 0.476, 0.213], ["O", "2i", 0.125, 0.6593, 0.925], ["O", "2i", 0.1676, 0.657, 0.5032], ["O", "2i", 0.1915, 0.3062, 0.6964], ["O", "2i", 0.4553, 0.3096, 0.3463], ["O", "2i", 0.4618, 0.3362, 0.9209], ["H", "2i", 0.0557, 0.7843, 0.9341], ["H", "2i", 0.1161, 0.1878, 0.7234], ["H", "2i", 0.1279, 0.7818, 0.4681], ["H", "2i", 0.2968, 0.3085, 0.5555], ["H", "2i", 0.2932, 0.6676, 0.8217], ["H", "2i", 0.3149, 0.6678, 0.5493], ["H", "2i", 0.3639, 0.3238, 0.8305], ["H", "2i", 0.4315, 0.1854, 0.3221], ["H", "2i", 0.463, 0.7858, 0.0703], ["Cl", "2i", 0.1637, 0.0072, 0.2129]], "relaxed_in": "r²SCAN+rVV10", "starting_structure": "a guess, made by putting other elements into another crystal's structure, and relaxing or resizing it with learned potentials"}, "values": {"electron_mass_mₑ": 0.51, "electron_masses_by_direction_mₑ": {"at 20° from [101]": 0.47, "at 6° from [10−1]": 0.5, "at 7° from the normal to the ac plane": 0.58}, "electron_mass_within_layers_mₑ": 0.49, "electron_density_of_states_mass_mₑ": 0.51, "effective_density_of_conduction_states_at_300_K_per_cm3": 9.1e+18, "conduction_bottom_at": "Γ", "distance_to_the_next_conduction_band_eV": 2.08, "hole_mass_mₑ": 5.8, "hole_masses_by_direction_mₑ": {"at 12° from the normal to the ab plane": 2.1, "at 12° from a": 24, "at 2° from the normal to the ac plane": "over 50"}, "hole_mass_within_layers_mₑ": 3.9, "hole_density_of_states_mass_mₑ": 10, "effective_density_of_valence_states_at_300_K_per_cm3": 8.3e+20, "valence_top_at": "Γ", "distance_to_the_next_valence_band_eV": 0.05}, "ground_state": {"method": "r²SCAN+rVV10", "program": "dft", "energy_above_hull_meV_per_atom": 0, "magnetic_order": "none"}, "notes_on_the_results": {"notes": ["Holes, whose edge lies at Γ: 2.12 mₑ at 12° from the normal to the ab plane, 24.5 at 12° from a and 120 at 2° from the normal to the ac plane, with a harmonic mean of 5.77. Within the layers the mass runs from 2.12 mₑ at 12° from the normal to the ab plane to 24.5 at 12° from a, with a harmonic mean of 3.91. Their density-of-states mass, with all bands and valleys, is 10.3 mₑ. At the edge's own wavevector, the next band lies 0.13 eV lower. Among the states within 0.1 eV of the edge, that vertical distance falls to about 0.05 eV."]}, "run_times": {"this_property": ["r²SCAN+rVV10 single point with band energies, 5 runs (32 atoms, 36 k-points): from 12 s (bands at 106 k-points) to 21 s (bands at 320 k-points) on 16 vCPUs (Intel Xeon), summing to 78 s.", "BoltzTraP2, band interpolation and Boltzmann transport (32 atoms, 8 bands, 629 irreducible k-points): 7 s on 4 vCPUs (AMD EPYC).", "Together these used 21 vCPU-minutes."]}}